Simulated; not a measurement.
{"formula": "Sb2O2(SO4)", "space_group": "P2_12_12", "property": "dielectric response", "method": {"name": "r²SCAN perturbation theory for the field, and r²SCAN+rVV10 finite displacements for the vibrations, at 0 K", "program": "dft", "known_error": "In our tests against measurements, in r²SCAN, electronic permittivities of main-group and closed-shell compounds were typically 4% too high (65 crystals), and static ones under 20 were 4% off (85, mostly measured at room temperature)."}, "notes": ["The indices and the reflectance, at normal incidence, hold well below the gap and above the vibrations, and the polarisability is by Clausius and Mossotti's relation. A single permittivity is a mean over directions, and the single index and the reflectance follow from the mean electronic permittivity. The principal indices are listed lowest first, and the birefringence is their spread.", "Tensors have x along a and y in the plane of a and b, and a Born tensor is that of the atom at its site's listed position, with a row for each direction of the field. An element's sites are numbered in the structure's order.", "The listed frequencies are harmonic, at Γ and transverse, with each degenerate set given once. Stability away from Γ wasn't calculated.", "The static permittivity is for a cell that keeps its shape, so it leaves out any part from a piezoelectric strain.", "The values leave out spin–orbit coupling.", "The remaining notes are on the crystal's structure and ground state.", "The gap in r²SCAN+rVV10 is typically 20 to 30% too narrow, by our tests.", "With spin–orbit coupling a gap in r²SCAN+rVV10 is usually too narrow, so it needn't be nearer the real one than the gap without."], "values": {"static_permittivity": 15.0, "electronic_permittivity": 3.61, "ionic_permittivity": 11.4, "refractive_index": 1.9, "principal_refractive_indices": [1.811, 1.93, 1.954], "birefringence": 0.142, "reflectance_below_the_gap": 0.096, "electronic_polarisability_Å3_per_formula_unit": 14.9, "static_permittivity_tensor": [[11.4, 0, 0], [0, 28.2, 0], [0, 0, 5.51]], "electronic_permittivity_tensor": [[3.72, 0, 0], [0, 3.82, 0], [0, 0, 3.28]], "born_charges_e": [{"site": "Sb", "mean": 3.69, "tensor": [[3.92, 0.62, 0.36], [0.44, 4.14, -0.53], [-0.08, -0.39, 3.01]]}, {"site": "S", "mean": 4.07, "tensor": [[4.16, 0.1, 0], [-1.3, 4.63, 0], [0, 0, 3.4]]}, {"site": "O1", "mean": -1.93, "tensor": [[-2.74, -0.91, 1.31], [-0.44, -1.28, 0.41], [0.45, 0.36, -1.77]]}, {"site": "O2", "mean": -1.94, "tensor": [[-1.16, -0.46, 0], [-0.1, -3.22, -0.86], [0.12, -0.39, -1.45]]}, {"site": "O3", "mean": -1.85, "tensor": [[-2.1, 0.43, 1.07], [1.04, -1.95, -0.97], [0.86, -0.46, -1.49]]}], "infrared_active_frequencies_cm-1": [52, 70, 90, 102, 108, 113, 123, 125, 144, 165, 197, 201, 201, 236, 238, 249, 257, 284, 316, 413, 433, 467, 473, 487, 582, 582, 609, 621, 632, 643, 737, 749, 984, 1024, 1025, 1096, 1106, 1169], "permittivity_that_each_adds": [0.47, 0.0, 0.44, 0.01, 0.01, 2.74, 1.33, 4.39, 0.15, 0.07, 0.02, 0.0, 0.0, 0.23, 0.07, 0.09, 0.0, 0.14, 0.06, 0.07, 0.04, 0.03, 0.0, 0.05, 0.0, 0.05, 0.03, 0.04, 0.0, 0.38, 0.04, 0.04, 0.01, 0.08, 0.14, 0.09, 0.14, 0.0], "other_optical_frequencies_cm-1": [54, 71, 146, 171, 219, 243, 412, 440, 472, 607, 643, 986, 1061], "highest_polar_longitudinal_frequency_cm-1": 1187}, "structure": {"cell": {"a": 4.993, "b": 10.84, "c": 4.956}, "sites": [["Sb", "4c", 0.1338, 0.3143, 0.2059], ["S", "2a", 0, 0, 0.191], ["O", "4c", 0.0073, 0.7497, 0.8648], ["O", "4c", 0.0433, 0.1089, 0.3636], ["O", "4c", 0.239, 0.9824, 0.0154]], "relaxed_in": "r²SCAN+rVV10", "starting_structure": "a guess, made by putting other elements into another crystal's structure, and relaxing or resizing it with learned potentials"}, "ground_state": {"method": "r²SCAN+rVV10", "program": "dft", "energy_above_hull_meV_per_atom": 0, "magnetic_order": "none"}, "notes_on_the_results": {"notes": ["Light that passes straight through the layers has indices of 1.930 and 1.954, which differ by 0.024.", "For a field straight across the layers the static permittivity is 5.51. Of the 11.4 that the ions add to the mean permittivity, 4.39 comes from the vibration at 125 cm⁻¹ (kinetic energy 64% O, 20% Sb and 16% S), 2.74 from that at 113 cm⁻¹ (56% O, 22% S and 22% Sb) and 1.33 from that at 123 cm⁻¹ (53% O, 26% Sb and 21% S). The lowest vibration that adds 0.1 or more is at 52 cm⁻¹ (62% Sb and 35% O), and adds 0.47. The polar vibrations' mean frequency, weighted by what each adds and taken over inverse squares, is 117 cm⁻¹.", "The lowest optical vibration's kinetic energy is 62% Sb and 35% O, and the highest one's 54% O and 46% S."]}, "run_times": {"this_property": ["r²SCAN+rVV10 finite-difference Γ-point phonons with their ground state (18 atoms, 48 k-points): 2.1 min on 16 vCPUs (AMD EPYC).", "r²SCAN DFPT permittivity and Born charges with their ground state (18 atoms, 48 k-points, further k-points of its own for the field's response): 16 s on 16 vCPUs (AMD EPYC).", "Together these used 38 vCPU-minutes."]}}